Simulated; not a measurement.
{"series": "Core-level shifts of the host's atoms around a guest on a site of Al next to a vacancy of O in rhombohedral LaAlO₃", "what_changes": "the guest and the charge, and with them at times the shape or the kind of site", "about": "These values are gathered from the members' own records, and the series may have further members that aren't given here. A pair of members is compared in the methods that have both. The methods disagree on it if two put it in opposite orders, each by more than any stated margin, and it's otherwise too close to tell if one is within that margin. Signs are counted likewise. A percentage is null where the mean size is within the margin. Agreement between methods doesn't show that they're right.", "quantities": [{"quantity": "the O 1s shift of any O that is bonded to H, or else of the defect's own O, or else of the one whose bonds it changes most, or if our count of bonds finds none, of the one within 5.5 Å that has the largest initial-state shift, against its own site in the perfect crystal (or, if it's on none, the mean of the sites), in eV", "methods_and_checks": ["Each is a ΔSCF shift in VASP, with a whole core hole, on r²SCAN's structure in a cell of 160 sites, and is positive for a higher binding energy. A small v is a vacancy. This method missed its lab check: r²SCAN's shifts of hosts' atoms were a mean 56% off those measured for the same bonds at surfaces, at interfaces and in films, mostly too large at charged defects and too small at neutral ones, and its shifts of guests were 89% off. That of Si–H in silicon had the wrong sign, and no metal's line was checked."], "members": [{"member": "Hf_Al–v_O(+1)", "note": "The O is on or near a site of its own, 2.0 Å from the nearest part of the defect, and has 1 Al at 1.86 Å, 1 Hf at 2.01 Å and 4 La at 2.59 to 2.93 Å.", "r²SCAN": 0.44, "HSE06": 0.46, "PBEsol": 0.43}, {"member": "Mg_Al–v_O(+1)", "note": "The O is on or near a site of its own, 1.9 Å from the nearest part of the defect, and has 1 Al at 1.83 Å, 1 Mg at 1.90 Å and 4 La at 2.51 to 2.86 Å. Another O's initial-state shift in r²SCAN is the other way, +0.49 eV against this one's -0.10.", "r²SCAN": -0.09, "HSE06": -0.08, "PBEsol": -0.09}, {"member": "Mg_Al–v_O(-1)", "note": "The O is on or near a site of its own, 2.0 Å from the nearest part of the defect, and has 1 Al at 1.85 Å, 1 Mg at 2.01 Å and 4 La at 2.48 to 2.84 Å.", "r²SCAN": -0.48, "HSE06": -0.48, "PBEsol": -0.46}, {"member": "Si_Al–v_O(+1)", "note": "The O is on or near a site of its own, 1.8 Å from the nearest part of the defect, and has 1 Si at 1.83 Å, 1 Al at 1.99 Å and 4 La at 2.58 to 2.80 Å.", "r²SCAN": 0.38, "HSE06": 0.36, "PBEsol": 0.39}], "agreement": {"margin": 0.1, "all methods": {"on_each_member's_sign": {"agree": 3, "disagree": 0, "too_close_to_tell": 1}, "on_each_pair's_order": {"agree": 5, "disagree": 0, "too_close_to_tell": 1}}, "HSE06 against r²SCAN": {"on_each_member's_sign": {"agree": 3, "disagree": 0, "too_close_to_tell": 1}, "on_each_pair's_order": {"agree": 5, "disagree": 0, "too_close_to_tell": 1}, "mean_difference": 0.0025, "mean_absolute_difference_as_percent_of_the_mean_size": 3.6, "mean_absolute_difference_in_changes_between_members_as_percent_of_their_mean_size": 4.0}, "PBEsol against r²SCAN": {"on_each_member's_sign": {"agree": 3, "disagree": 0, "too_close_to_tell": 1}, "on_each_pair's_order": {"agree": 5, "disagree": 0, "too_close_to_tell": 1}, "mean_difference": 0.005, "mean_absolute_difference_as_percent_of_the_mean_size": 2.9, "mean_absolute_difference_in_changes_between_members_as_percent_of_their_mean_size": 3.1}}}, {"quantity": "the Al 2p shift of the defect's own Al, or else of the one whose bonds it changes most, or if our count of bonds finds none, of the one within 5.5 Å that has the largest initial-state shift, against its own site in the perfect crystal (or, if it's on none, the mean of the sites), in eV", "methods_and_checks": ["Each is a ΔSCF shift in VASP, with a whole core hole, on r²SCAN's structure in a cell of 160 sites, and is positive for a higher binding energy. A small v is a vacancy. This method missed its lab check: r²SCAN's shifts of hosts' atoms were a mean 56% off those measured for the same bonds at surfaces, at interfaces and in films, mostly too large at charged defects and too small at neutral ones, and its shifts of guests were 89% off. That of Si–H in silicon had the wrong sign, and no metal's line was checked. In our tests on a few gas molecules, the frozen core of this PAW file for Al put two Al 2p shifts a mean 0.15 eV (12%) off all-electron ΔSCF's in PySCF."], "members": [{"member": "Hf_Al–v_O(+1)", "note": "The Al is on or near a site of its own, 1.9 Å from the nearest part of the defect, and has 5 O at 1.90 to 1.91 Å.", "r²SCAN": -0.28, "HSE06": -0.23, "PBEsol": -0.21}, {"member": "Mg_Al–v_O(+1)", "note": "The Al is on or near a site of its own, 2.1 Å from the nearest part of the defect, and has 5 O at 1.77 to 1.87 Å. Another Al's initial-state shift in r²SCAN is the other way, -0.16 eV against this one's +0.27.", "r²SCAN": 0.24, "HSE06": 0.28, "PBEsol": 0.24}, {"member": "Mg_Al–v_O(-1)", "note": "The Al is on or near a site of its own, 1.9 Å from the nearest part of the defect, and has 5 O at 1.91 Å.", "r²SCAN": -0.67, "HSE06": -0.66, "PBEsol": -0.55}, {"member": "Si_Al–v_O(+1)", "note": "The Al is on or near a site of its own, 2.0 Å from the nearest part of the defect, and has 5 O at 1.84 to 1.88 Å.", "r²SCAN": -0.16, "HSE06": -0.11, "PBEsol": -0.11}], "agreement": {"margin": 0.1, "all methods": {"on_each_member's_sign": {"agree": 4, "disagree": 0}, "on_each_pair's_order": {"agree": 5, "disagree": 0, "too_close_to_tell": 1}}, "HSE06 against r²SCAN": {"on_each_member's_sign": {"agree": 4, "disagree": 0}, "on_each_pair's_order": {"agree": 6, "disagree": 0}, "mean_difference": 0.0375, "mean_absolute_difference_as_percent_of_the_mean_size": 11.1, "mean_absolute_difference_in_changes_between_members_as_percent_of_their_mean_size": 4.6}, "PBEsol against r²SCAN": {"on_each_member's_sign": {"agree": 4, "disagree": 0}, "on_each_pair's_order": {"agree": 5, "disagree": 0, "too_close_to_tell": 1}, "mean_difference": 0.06, "mean_absolute_difference_as_percent_of_the_mean_size": 17.8, "mean_absolute_difference_in_changes_between_members_as_percent_of_their_mean_size": 13.3}}}]}